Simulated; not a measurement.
{"series": "Diffusion of Ir along grain boundaries of Mo (bcc)", "what_changes": "the boundary", "about": "These values are gathered from the members' own records, and the series may have further members that aren't given here. A pair of members is compared in the methods that have both. The methods disagree on it if two put it in opposite orders, each by more than any stated margin, and it's otherwise too close to tell if one is within that margin. Signs are counted likewise. A percentage is null where the mean size is within the margin. Agreement between methods doesn't show that they're right.", "quantities": [{"quantity": "activation energy in the easiest direction, in eV", "methods_and_checks": ["r²SCAN forms and saddles in the DFT code, from a learned potential's search, with the other methods as single points on those structures, scaled to their own lattices. They're at 0 K, with one defect in a small periodic cell. Each activation energy counts from the lowest state in its own cell, so a boundary that binds the mover can have a higher one than the crystal and still carry more. H, B, C, N and O were made to travel only as interstitials. This sort missed its lab check, of activation energies in metals. Differences between guests in one metal were off by 0.41 eV, or 148% of their measured size. Differences between metals' self-diffusion were off by 0.50 eV, or 54% of their measured size. Most guests' measurements are of the triple product, which includes segregation, and were compared with the route's top over the guest in the perfect crystal. The median of three of our higher-energy boundaries stood for a polycrystal. Each was taken in its easiest direction, though a real polycrystal needs the harder ones too."], "members": [{"member": "Σ3 (112)[1-10] symmetric tilt boundary", "r²SCAN": 3.82, "PBEsol": 3.73, "RPBE": 3.46}, {"member": "Σ5 (310)[001] symmetric tilt boundary", "r²SCAN": 2.36, "PBEsol": 2.27, "RPBE": 2.17}, {"member": "Σ3 (111)[1-10] symmetric tilt boundary", "r²SCAN": 2.14, "PBEsol": 2.23, "RPBE": 2.0}, {"member": "Σ9 (114)[1-10] symmetric tilt boundary", "r²SCAN": 2.52, "PBEsol": 2.48, "RPBE": 2.33}, {"member": "Σ5 (210)[001] symmetric tilt boundary", "note": "For Ir as an interstitial, or on a site beside an interstitial Mo atom, at the boundary: its highest hop along [001] moves 6 atoms at once, by 7.8 Å in all, in a cell only 7.0 Å wide, so its barrier may depend on that width.", "r²SCAN": 2.07, "PBEsol": 2.14, "RPBE": 1.94}], "agreement": {"margin": 0.05, "all methods": {"on_each_member's_sign": {"agree": 5, "disagree": 0}, "on_each_pair's_order": {"agree": 9, "disagree": 0, "too_close_to_tell": 1}}, "PBEsol against r²SCAN": {"on_each_member's_sign": {"agree": 5, "disagree": 0}, "on_each_pair's_order": {"agree": 9, "disagree": 0, "too_close_to_tell": 1}, "mean_difference": -0.012, "mean_absolute_difference_as_percent_of_the_mean_size": 2.9, "mean_absolute_difference_in_changes_between_members_as_percent_of_their_mean_size": 13.4}, "RPBE against r²SCAN": {"on_each_member's_sign": {"agree": 5, "disagree": 0}, "on_each_pair's_order": {"agree": 10, "disagree": 0}, "mean_difference": -0.202, "mean_absolute_difference_as_percent_of_the_mean_size": 7.8, "mean_absolute_difference_in_changes_between_members_as_percent_of_their_mean_size": 13.1}}}, {"quantity": "segregation energy of the lowest state, in eV (negative where it's bound)", "methods_and_checks": ["r²SCAN forms and saddles in the DFT code, from a learned potential's search, with the other methods as single points on those structures, scaled to their own lattices. They're at 0 K, with one defect in a small periodic cell. Each activation energy counts from the lowest state in its own cell, so a boundary that binds the mover can have a higher one than the crystal and still carry more. H, B, C, N and O were made to travel only as interstitials. This sort missed its lab check, of activation energies in metals. Differences between guests in one metal were off by 0.41 eV, or 148% of their measured size. Differences between metals' self-diffusion were off by 0.50 eV, or 54% of their measured size. Most guests' measurements are of the triple product, which includes segregation, and were compared with the route's top over the guest in the perfect crystal. The median of three of our higher-energy boundaries stood for a polycrystal. Each was taken in its easiest direction, though a real polycrystal needs the harder ones too."], "members": [{"member": "Σ3 (112)[1-10] symmetric tilt boundary", "r²SCAN": -0.57, "PBEsol": -0.56, "RPBE": -0.54}, {"member": "Σ5 (310)[001] symmetric tilt boundary", "r²SCAN": -0.85, "PBEsol": -0.83, "RPBE": -0.81}, {"member": "Σ3 (111)[1-10] symmetric tilt boundary", "r²SCAN": -1.47, "PBEsol": -1.37, "RPBE": -1.35}, {"member": "Σ9 (114)[1-10] symmetric tilt boundary", "r²SCAN": -1.48, "PBEsol": -1.41, "RPBE": -1.36}, {"member": "Σ5 (210)[001] symmetric tilt boundary", "note": "For Ir as an interstitial, or on a site beside an interstitial Mo atom, at the boundary: its highest hop along [001] moves 6 atoms at once, by 7.8 Å in all, in a cell only 7.0 Å wide, so its barrier may depend on that width.", "r²SCAN": -1.21, "PBEsol": -1.15, "RPBE": -1.16}], "agreement": {"margin": 0.05, "all methods": {"on_each_member's_sign": {"agree": 5, "disagree": 0}, "on_each_pair's_order": {"agree": 9, "disagree": 0, "too_close_to_tell": 1}}, "PBEsol against r²SCAN": {"on_each_member's_sign": {"agree": 5, "disagree": 0}, "on_each_pair's_order": {"agree": 9, "disagree": 0, "too_close_to_tell": 1}, "mean_difference": 0.052, "mean_absolute_difference_as_percent_of_the_mean_size": 4.7, "mean_absolute_difference_in_changes_between_members_as_percent_of_their_mean_size": 9.4}, "RPBE against r²SCAN": {"on_each_member's_sign": {"agree": 5, "disagree": 0}, "on_each_pair's_order": {"agree": 9, "disagree": 0, "too_close_to_tell": 1}, "mean_difference": 0.072, "mean_absolute_difference_as_percent_of_the_mean_size": 6.5, "mean_absolute_difference_in_changes_between_members_as_percent_of_their_mean_size": 10.7}}}, {"quantity": "activation energy in the easiest direction less the perfect crystal's, in eV", "methods_and_checks": ["r²SCAN forms and saddles in the DFT code, from a learned potential's search, with the other methods as single points on those structures, scaled to their own lattices. They're at 0 K, with one defect in a small periodic cell. Each activation energy counts from the lowest state in its own cell, so a boundary that binds the mover can have a higher one than the crystal and still carry more. H, B, C, N and O were made to travel only as interstitials. This sort missed its lab check, of activation energies in metals. Differences between guests in one metal were off by 0.41 eV, or 148% of their measured size. Differences between metals' self-diffusion were off by 0.50 eV, or 54% of their measured size. Most guests' measurements are of the triple product, which includes segregation, and were compared with the route's top over the guest in the perfect crystal. The median of three of our higher-energy boundaries stood for a polycrystal. Each was taken in its easiest direction, though a real polycrystal needs the harder ones too."], "members": [{"member": "Σ3 (112)[1-10] symmetric tilt boundary", "r²SCAN": 0.04, "PBEsol": 0.11, "RPBE": 0.1}, {"member": "Σ5 (310)[001] symmetric tilt boundary", "r²SCAN": -1.42, "PBEsol": -1.34, "RPBE": -1.18}, {"member": "Σ3 (111)[1-10] symmetric tilt boundary", "r²SCAN": -1.64, "PBEsol": -1.39, "RPBE": -1.36}, {"member": "Σ9 (114)[1-10] symmetric tilt boundary", "r²SCAN": -1.26, "PBEsol": -1.13, "RPBE": -1.03}, {"member": "Σ5 (210)[001] symmetric tilt boundary", "note": "For Ir as an interstitial, or on a site beside an interstitial Mo atom, at the boundary: its highest hop along [001] moves 6 atoms at once, by 7.8 Å in all, in a cell only 7.0 Å wide, so its barrier may depend on that width.", "r²SCAN": -1.71, "PBEsol": -1.47, "RPBE": -1.41}], "agreement": {"margin": 0.05, "all methods": {"on_each_member's_sign": {"agree": 4, "disagree": 0, "too_close_to_tell": 1}, "on_each_pair's_order": {"agree": 8, "disagree": 0, "too_close_to_tell": 2}}, "PBEsol against r²SCAN": {"on_each_member's_sign": {"agree": 4, "disagree": 0, "too_close_to_tell": 1}, "on_each_pair's_order": {"agree": 9, "disagree": 0, "too_close_to_tell": 1}, "mean_difference": 0.154, "mean_absolute_difference_as_percent_of_the_mean_size": 12.7, "mean_absolute_difference_in_changes_between_members_as_percent_of_their_mean_size": 13.4}, "RPBE against r²SCAN": {"on_each_member's_sign": {"agree": 4, "disagree": 0, "too_close_to_tell": 1}, "on_each_pair's_order": {"agree": 9, "disagree": 0, "too_close_to_tell": 1}, "mean_difference": 0.222, "mean_absolute_difference_as_percent_of_the_mean_size": 18.3, "mean_absolute_difference_in_changes_between_members_as_percent_of_their_mean_size": 13.7}}}, {"quantity": "activation energy of that mover's dilute flux in the easiest direction less the perfect crystal's, in eV (with the segregation energy counted)", "methods_and_checks": ["r²SCAN forms and saddles in the DFT code, from a learned potential's search, with the other methods as single points on those structures, scaled to their own lattices. They're at 0 K, with one defect in a small periodic cell. Each activation energy counts from the lowest state in its own cell, so a boundary that binds the mover can have a higher one than the crystal and still carry more. H, B, C, N and O were made to travel only as interstitials. This sort missed its lab check, of activation energies in metals. Differences between guests in one metal were off by 0.41 eV, or 148% of their measured size. Differences between metals' self-diffusion were off by 0.50 eV, or 54% of their measured size. Most guests' measurements are of the triple product, which includes segregation, and were compared with the route's top over the guest in the perfect crystal. The median of three of our higher-energy boundaries stood for a polycrystal. Each was taken in its easiest direction, though a real polycrystal needs the harder ones too."], "members": [{"member": "Σ3 (112)[1-10] symmetric tilt boundary", "r²SCAN": -0.53, "PBEsol": -0.44, "RPBE": -0.45}, {"member": "Σ5 (310)[001] symmetric tilt boundary", "r²SCAN": -2.27, "PBEsol": -2.17, "RPBE": -2.0}, {"member": "Σ3 (111)[1-10] symmetric tilt boundary", "r²SCAN": -3.11, "PBEsol": -2.76, "RPBE": -2.71}, {"member": "Σ9 (114)[1-10] symmetric tilt boundary", "r²SCAN": -2.74, "PBEsol": -2.54, "RPBE": -2.39}, {"member": "Σ5 (210)[001] symmetric tilt boundary", "note": "For Ir as an interstitial, or on a site beside an interstitial Mo atom, at the boundary: its highest hop along [001] moves 6 atoms at once, by 7.8 Å in all, in a cell only 7.0 Å wide, so its barrier may depend on that width.", "r²SCAN": -2.92, "PBEsol": -2.63, "RPBE": -2.57}], "agreement": {"margin": 0.05, "all methods": {"on_each_member's_sign": {"agree": 5, "disagree": 0}, "on_each_pair's_order": {"agree": 10, "disagree": 0}}, "PBEsol against r²SCAN": {"on_each_member's_sign": {"agree": 5, "disagree": 0}, "on_each_pair's_order": {"agree": 10, "disagree": 0}, "mean_difference": 0.206, "mean_absolute_difference_as_percent_of_the_mean_size": 8.9, "mean_absolute_difference_in_changes_between_members_as_percent_of_their_mean_size": 12.2}, "RPBE against r²SCAN": {"on_each_member's_sign": {"agree": 5, "disagree": 0}, "on_each_pair's_order": {"agree": 10, "disagree": 0}, "mean_difference": 0.29, "mean_absolute_difference_as_percent_of_the_mean_size": 12.5, "mean_absolute_difference_in_changes_between_members_as_percent_of_their_mean_size": 12.4}}}]}